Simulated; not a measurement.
{"material": "P-62m Pd₂Si(10-10) on R-3m CaCN₂(11-20)", "family": "metals on semiconductors and insulators", "design": {"substrate": "CaCN2", "film": "Pd2Si", "fit": 1}, "method": "One abrupt interface between two stoichiometric slabs in vacuum, at 0 K, with the film strained to the substrate. Indices are on the axes of each space group's standard setting. Each crystal was relaxed beforehand in r²SCAN+rVV10 in VASP. The learned potential PET-MAD ranked its faces and endings, and with D3 chose the arrangement, and but for magnetic metals and some other magnets set the film's thinning and inner displacements and each slab's far face, which DFT holds as they are. r²SCAN+rVV10 in our DFT code (PAW, 480 eV, dipole correction) relaxed up to 6 Å on each side of the interface, and the same atoms of each slab alone, for up to three pairs of endings. The values are those of the pair with the highest work of separation less the cost of its two cuts, which is the potential's less what the bare slabs gain in DFT. Band edges are those of the unstrained bulk crystals in HSE06, plus any spin–orbit shift from r²SCAN in VASP, lined up by the atoms' potentials in each slab's middle, and followed to the interface along any field there.", "check_against_measurements": {"summary": "The barriers were compared with published measurements on 249 pairs, whatever face was measured and with a pair's two barriers related by its measured gap, and were 0.45 eV off for electrons and 0.53 for holes (root mean square), with the largest misses on wide gaps. Their differences between two substrates under one metal beat predicting none, though for electrons only narrowly without the gaps of over 5 eV, but those between two metals on one substrate didn't: they were 0.44 eV off against 0.38, though 70% of those measured at 0.2 eV or more had the right sign. The works were compared with those of 62 pairs, mostly from liquid drops on ceramics or glass and then raised by 28% (the median by which the solid metals' calculated surface energies exceed their liquids' measured surface tensions), and were 0.76 J/m² too high on average, most of all on nitrides, SiC and diamond, and their differences were worse than predicting none (1.04 against 0.54 J/m²). The dipole is unchecked. Where two metals' barriers were calculated to differ by 0.65 eV or more, the measured difference was typically a third of that, so a ranking of metals is the calculation's, and may not hold in real contacts. The 25 electron barriers that were calculated at 0.6 eV or less, with 1.5 eV or more for holes, were 0.5 eV too low on average. About a fifth of the library was added after this comparison: most of its magnets, ordered alloys and semimetals, every crystal of over 24 atoms, and those with Pr, Nd or a noble gas. Eleven electron barriers with those metals, seven of them Cr's, were then 0.77 eV off, or 0.43 without Cr on BN, which was 2.2 eV too low. Three more were stopped unfinished.", "properties": {"electron barrier": {"bar": "missed, with an error in a change of substrate of 0.63 eV, against a bar of 0.40 and 1.31 for predicting no change", "least_change_taken_as_resolved": "0.65 eV"}, "hole barrier": {"bar": "missed, with an error in a change of substrate of 0.80 eV, against a bar of 0.40 and 1.71 for predicting no change", "least_change_taken_as_resolved": "0.8 eV"}}, "failed": {"a barrier's change between two metals on one substrate": "an error of 0.44 eV, against a bar of 0.40 and 0.38 for predicting no change", "work of separation": "an error in a change of 1.04 J/m², against a bar of 0.45 and 0.54 for predicting no change"}}, "known_limit": "Against measurements of liquid metals on crystals with a gap, this method's works of separation did worse than predicting no change. They are those of ideal, clean faces, and can be many times the measured ones, above all on diamond, SiC and nitrides. Our DFT code often warns that a k-mesh, which is shifted off Γ, lacks the crystal's symmetry. For 107 bulk crystals with that warning, the HSE06 gaps were within 0.1 eV of VASP's. Its effect on the slabs is untested.", "warnings": ["Nothing tests how far the two crystals would react in time, or whether this interface could be grown. Other faces, endings or oxygen contents can give very different values."], "substrate": {"formula": "CaCN2", "space_group": "R-3m", "lattice_lengths_A": [3.667, 3.667, 14.834], "face": "(11-20)", "cells_in_the_ending": 1, "outer_planes_before_relaxing": "CaCN₂, CaCN₂ at 1.8 Å", "on_the_relaxed_bare_face": "each element's outermost atom lies at a depth of 0.0 Å for C, 0.0 Å for N and 0.1 Å for Ca", "hse06_gap_eV": 4.85, "r2scan_rvv10_gap_without_spin_orbit_coupling_eV": 3.92, "spin_orbit_coupling_included": false, "bare_ionisation_energy_eV": 5.18, "bare_electron_affinity_eV": 0.32}, "film": {"formula": "Pd2Si", "space_group": "P-62m", "lattice_lengths_A": [6.466, 6.466, 3.492], "face": "(10-10)", "cells_in_the_ending": 1, "outer_planes_before_relaxing": "Pd₂Si, Pd at 1.5 Å, Si at 1.9 Å, Pd at 2.2 Å", "on_the_relaxed_bare_face": "each element's outermost atom lies at a depth of 0.0 Å for Pd and 0.1 Å for Si", "note": "The lattice lengths are the unstrained crystal's, and the bare levels the strained film's.", "bare_work_function_eV": 4.68}, "fit": "4 cells of Pd₂Si(10-10) on 3 of CaCN₂(11-20), with [1-210] along [2-201], in 94.2 Å² and 228 atoms; the film is strained by +4.9% and −0.5% in the plane and −2.6% along its normal", "values": {"electron_barrier_eV": 2.38, "hole_barrier_eV": 2.47, "work_of_separation_J_per_m2": 0.94, "shortest_distance_across_A": 1.85, "interface_dipole_eV": 1.98}, "standard_errors": {}, "definitions": {"electron_barrier_eV": "The substrate's conduction edge less the Fermi level.", "hole_barrier_eV": "The Fermi level less the substrate's valence edge.", "work_of_separation_J_per_m2": "The energy to part the interface into two relaxed slabs, with the film still strained.", "shortest_distance_across_A": "The shortest distance between an atom of the substrate and one of the film.", "interface_dipole_eV": "How far joining raises the film's levels against the substrate's, from where a common vacuum level puts them."}, "search": ["the learned potential PET-MAD, with D3's dispersion, relaxed 30 placings of 3 pairs of endings, and has a work of separation of 1.09 J/m² for this one", "CaCN₂ ends, before relaxing and in one cell of its face, in CaCN₂, CaCN₂ at 1.8 Å", "Pd₂Si ends, before relaxing and in one cell of its face, in Pd₂Si, Pd at 1.5 Å, Si at 1.9 Å, Pd at 2.2 Å"], "other_endings": ["in the same DFT with Pd₂Si ending in Pd, Si at 0.3 Å, Pd at 0.7 Å, Pd₂Si at 2.2 Å, which ranks 0.13 J/m² behind: electron barrier 2.72 eV, hole barrier 2.14 eV, dipole +1.68 eV and work of separation 0.85 J/m², with a bare work function of 4.72 eV for Pd₂Si and Si–N nearest across (its joined cell's furthest atom, of N, moved 0.86 Å)", "in the same DFT with Pd₂Si ending in Pd, Si at 0.4 Å, Pd at 0.7 Å, Pd at 1.9 Å, which ranks 0.39 J/m² behind: electron barrier 2.62 eV, hole barrier 2.23 eV, dipole +1.66 eV and work of separation 0.55 J/m², with a bare work function of 4.61 eV for Pd₂Si and Si–N nearest across (its joined cell's furthest atom, of Pd, moved 0.96 Å; less sure, for a rearranged bare slab)"], "bonding": "shortest distance across 1.85 Å (Si–N, the film's atom first); contacts within 1.17 times their covalent radii and 0.7 Å of both atoms' shortest: Si–N 2.1 per nm² at 1.85–1.90 Å, Pd–N 1.1 per nm² at 2.39 Å, Pd–Ca 5.3 per nm² at 2.93–3.23 Å, Si–Ca 2.1 per nm² at 3.03–3.28 Å", "structure": {"cell_A": [[2.879, 5.839, 0.0], [-13.258, 5.839, 0.0], [0.0, 0.0, 48.0]], "symbols": "Ca C N N Ca C N N Ca C N N Ca C N N Ca C N N Ca C N N Ca C N N Ca C N N Ca C N N Ca C N N Ca C N N Ca C N N Ca C N N Ca C N N Ca C N N Ca C N N Ca C N N Ca C N N Ca C N N Ca C N N Ca C N N Ca C N N Ca C N N Ca C N N Ca C N N Ca C N N Ca C N N Ca C N N Ca C N N Ca C N N Pd Si Pd Pd Si Pd Pd Pd Si Pd Si Pd Pd Si Pd Pd Pd Si Pd Si Pd Pd Si Pd Pd Pd Si Pd Si Pd Pd Si Pd Pd Pd Si Pd Si Pd Pd Si Pd Pd Pd Si Pd Si Pd Pd Si Pd Pd Pd Si Pd Si Pd Pd Si Pd Pd Pd Si Pd Si Pd Pd Si Pd Pd Pd Si Pd Si Pd Pd Si Pd Pd Pd Si Pd Si Pd Pd Si Pd Pd Pd Si Pd Si Pd Pd Si Pd Pd Pd Si Pd Si Pd Pd Si Pd Pd Pd Si", "substrate_atoms": 120, "positions_from_the_learned_potential_A": [[-6.62, 2.93, 7.48], [-5.17, 5.84, 7.34], [-4.13, 6.5, 7.34], [-11.59, 5.19, 7.36], [-2.49, 5.84, 9.05], [-6.43, 8.76, 9.18], [-5.32, 9.26, 9.16], [-7.55, 8.26, 9.18], [-6.62, 2.92, 11.02], [-5.19, 5.84, 10.96], [-4.06, 6.32, 10.96], [-11.7, 5.36, 10.97], [-2.5, 5.84, 12.83], [-6.44, 8.76, 12.83], [-5.31, 9.24, 12.83], [-7.57, 8.27, 12.83], [-6.63, 2.92, 14.66], [-5.19, 5.84, 14.66], [-4.06, 6.32, 14.66], [-11.7, 5.35, 14.66], [-2.5, 5.84, 16.5], [-6.44, 8.76, 16.5], [-5.31, 9.24, 16.5], [-7.57, 8.27, 16.5], [-6.63, 2.92, 18.33], [-5.19, 5.84, 18.33], [-4.06, 6.32, 18.33], [-11.7, 5.35, 18.33], [-2.51, 5.82, 20.11], [-6.46, 8.78, 20.19], [-5.34, 9.26, 20.12], [-7.59, 8.3, 20.28], [-3.73, 8.73, 21.89], [-5.21, 5.82, 22.01], [-4.08, 6.31, 21.98], [-11.71, 5.34, 22.17], [-7.99, 5.56, 23.73], [-6.49, 8.52, 23.77], [-5.63, 9.17, 23.27], [-7.44, 7.87, 24.26], [-9.12, 8.76, 7.48], [-10.55, 5.84, 7.34], [-9.51, 6.5, 7.34], [-0.83, 5.19, 7.36], [-7.87, 5.84, 9.05], [-11.81, 8.76, 9.18], [-10.7, 9.26, 9.16], [0.33, 2.42, 9.18], [-9.12, 8.76, 11.02], [-10.57, 5.84, 10.96], [-9.44, 6.32, 10.96], [-0.94, 5.36, 10.97], [-7.88, 5.84, 12.83], [1.44, 2.92, 12.83], [-10.69, 9.24, 12.83], [0.31, 2.44, 12.83], [-9.13, 8.76, 14.66], [-10.57, 5.84, 14.66], [-9.44, 6.32, 14.66], [-0.94, 5.35, 14.66], [-7.88, 5.84, 16.5], [1.44, 2.92, 16.5], [-10.69, 9.24, 16.5], [0.31, 2.44, 16.5], [-9.13, 8.76, 18.33], [-10.57, 5.84, 18.33], [-9.44, 6.32, 18.33], [-0.94, 5.35, 18.33], [-7.88, 5.85, 20.13], [-11.82, 8.75, 20.26], [-10.68, 9.24, 20.33], [0.32, 2.44, 20.21], [-9.1, 8.76, 22.09], [-10.6, 5.86, 22.11], [-9.49, 6.38, 22.06], [-0.92, 5.36, 21.99], [-0.02, 0.13, 23.89], [-11.72, 8.82, 23.84], [-10.62, 9.33, 24.2], [0.5, 2.48, 23.54], [-1.24, 2.93, 7.48], [0.21, 5.84, 7.34], [1.24, 6.5, 7.34], [-6.21, 5.19, 7.36], [-13.25, 5.84, 9.05], [-3.93, 2.92, 9.18], [-2.82, 3.42, 9.16], [-5.05, 2.42, 9.18], [-1.25, 2.92, 11.02], [0.19, 5.84, 10.96], [1.32, 6.32, 10.96], [-6.32, 5.36, 10.97], [-0.0, 0.0, 12.83], [-3.94, 2.92, 12.83], [-2.81, 3.4, 12.83], [-5.07, 2.44, 12.83], [-1.25, 2.92, 14.66], [0.19, 5.84, 14.66], [1.32, 6.32, 14.66], [-6.32, 5.35, 14.66], [-0.0, 0.0, 16.5], [-3.94, 2.92, 16.5], [-2.81, 3.4, 16.5], [-5.07, 2.44, 16.5], [-1.25, 2.92, 18.33], [0.19, 5.84, 18.33], [1.32, 6.32, 18.33], [-6.32, 5.35, 18.33], [-13.25, 5.84, 20.17], [-3.93, 2.9, 20.15], [-2.81, 3.4, 20.17], [-5.06, 2.41, 20.15], [-1.33, 2.94, 21.99], [0.21, 5.84, 22.04], [1.33, 6.32, 22.11], [-6.34, 5.34, 22.03], [-2.46, 5.92, 23.7], [-4.08, 3.01, 23.79], [-2.99, 3.56, 23.76], [-5.17, 2.45, 23.83], [-0.25, 1.5, 40.33], [0.88, 3.82, 40.57], [-10.04, 10.38, 40.66], [-11.08, 8.21, 39.2], [-2.17, 1.65, 38.95], [1.47, 5.04, 38.47], [-12.43, 5.49, 36.7], [0.16, 2.34, 37.12], [-10.66, 9.03, 36.98], [1.28, 4.64, 35.58], [-0.57, 0.94, 35.22], [-11.25, 7.85, 34.85], [-9.81, 10.77, 33.74], [0.87, 3.86, 33.37], [-0.16, 1.72, 33.01], [-11.0, 8.36, 31.57], [1.6, 5.25, 31.57], [-12.13, 6.06, 31.57], [-0.16, 1.7, 30.13], [0.9, 3.88, 29.75], [-9.84, 10.66, 29.46], [-11.19, 7.99, 28.39], [-0.65, 1.09, 27.93], [1.36, 4.68, 27.46], [-12.33, 5.67, 26.66], [0.12, 2.47, 26.16], [-10.51, 9.18, 26.08], [-3.56, 2.96, 40.33], [-2.44, 5.28, 40.57], [-0.1, 6.0, 40.66], [-1.14, 3.83, 39.2], [-5.49, 3.11, 38.95], [-1.84, 6.5, 38.47], [-2.48, 1.11, 36.7], [-3.16, 3.8, 37.12], [-0.72, 4.65, 36.98], [-2.03, 6.1, 35.58], [-3.89, 2.4, 35.22], [-1.31, 3.47, 34.85], [0.13, 6.39, 33.74], [-2.45, 5.32, 33.37], [-3.47, 3.18, 33.01], [-1.05, 3.98, 31.57], [-1.71, 6.71, 31.57], [-2.18, 1.68, 31.57], [-3.49, 3.12, 30.1], [-2.43, 5.31, 29.8], [0.12, 6.29, 29.42], [-1.24, 3.62, 28.39], [-4.01, 2.56, 27.83], [-2.04, 6.19, 27.54], [-2.52, 1.2, 26.45], [-3.01, 3.95, 26.09], [-0.67, 4.75, 26.24], [-6.87, 4.42, 40.33], [-5.75, 6.74, 40.57], [-3.41, 7.46, 40.66], [-4.45, 5.29, 39.2], [-8.8, 4.57, 38.95], [-5.16, 7.96, 38.47], [-5.8, 2.57, 36.7], [-6.47, 5.26, 37.12], [-4.03, 6.11, 36.98], [-5.34, 7.55, 35.58], [-7.2, 3.86, 35.22], [-4.62, 4.93, 34.85], [-3.18, 7.85, 33.74], [-5.76, 6.78, 33.37], [-6.78, 4.64, 33.01], [-4.37, 5.44, 31.57], [-5.03, 8.17, 31.57], [-5.5, 3.14, 31.57], [-6.78, 4.61, 30.11], [-5.77, 6.8, 29.77], [-3.27, 7.77, 29.45], [-4.52, 5.04, 28.4], [-7.0, 3.79, 27.9], [-5.41, 7.63, 27.5], [-5.85, 2.59, 26.13], [-6.34, 5.38, 26.24], [-4.08, 6.15, 26.26], [-10.19, 5.88, 40.33], [-9.07, 8.2, 40.57], [-6.73, 8.92, 40.66], [-7.77, 6.75, 39.2], [-12.12, 6.03, 38.95], [-8.47, 9.42, 38.47], [-9.11, 4.03, 36.7], [-9.79, 6.72, 37.12], [-7.35, 7.57, 36.98], [-8.66, 9.01, 35.58], [-10.52, 5.32, 35.22], [-7.94, 6.39, 34.85], [-6.5, 9.31, 33.74], [-9.08, 8.24, 33.37], [-10.1, 6.1, 33.01], [-7.68, 6.9, 31.57], [-8.34, 9.63, 31.57], [-8.81, 4.6, 31.57], [-10.1, 6.11, 30.16], [-9.05, 8.28, 29.74], [-6.55, 9.27, 29.47], [-7.9, 6.51, 28.42], [-10.39, 5.36, 27.99], [-8.54, 9.08, 27.44], [-8.92, 4.26, 26.54], [-9.78, 6.88, 26.23], [-7.43, 7.54, 26.05]], "relaxed_positions_A": [[-6.62, 2.93, 7.48], [-5.17, 5.84, 7.34], [-4.13, 6.5, 7.34], [-11.59, 5.19, 7.36], [-2.49, 5.84, 9.05], [-6.43, 8.76, 9.18], [-5.32, 9.26, 9.16], [-7.55, 8.26, 9.18], [-6.62, 2.92, 11.02], [-5.19, 5.84, 10.96], [-4.06, 6.32, 10.96], [-11.7, 5.36, 10.97], [-2.5, 5.84, 12.83], [-6.44, 8.76, 12.83], [-5.31, 9.24, 12.83], [-7.57, 8.27, 12.83], [-6.63, 2.92, 14.66], [-5.19, 5.84, 14.66], [-4.06, 6.32, 14.66], [-11.7, 5.35, 14.66], [-2.5, 5.84, 16.5], [-6.44, 8.76, 16.5], [-5.31, 9.24, 16.5], [-7.57, 8.27, 16.5], [-6.63, 2.92, 18.33], [-5.19, 5.84, 18.33], [-4.06, 6.32, 18.33], [-11.7, 5.35, 18.33], [-2.51, 5.82, 20.13], [-6.47, 8.78, 20.13], [-5.35, 9.26, 20.04], [-7.59, 8.29, 20.23], [-3.76, 8.72, 21.88], [-5.23, 5.81, 21.96], [-4.1, 6.3, 21.92], [-11.71, 5.33, 22.09], [-8.02, 5.54, 23.74], [-6.55, 8.53, 23.64], [-5.73, 9.2, 23.1], [-7.46, 7.85, 24.18], [-9.12, 8.76, 7.48], [-10.55, 5.84, 7.34], [-9.51, 6.5, 7.34], [-0.83, 5.19, 7.36], [-7.87, 5.84, 9.05], [-11.81, 8.76, 9.18], [-10.7, 9.26, 9.16], [0.33, 2.42, 9.18], [-9.12, 8.76, 11.02], [-10.57, 5.84, 10.96], [-9.44, 6.32, 10.96], [-0.94, 5.36, 10.97], [-7.88, 5.84, 12.83], [1.44, 2.92, 12.83], [-10.69, 9.24, 12.83], [0.31, 2.44, 12.83], [-9.13, 8.76, 14.66], [-10.57, 5.84, 14.66], [-9.44, 6.32, 14.66], [-0.94, 5.35, 14.66], [-7.88, 5.84, 16.5], [1.44, 2.92, 16.5], [-10.69, 9.24, 16.5], [0.31, 2.44, 16.5], [-9.13, 8.76, 18.33], [-10.57, 5.84, 18.33], [-9.44, 6.32, 18.33], [-0.94, 5.35, 18.33], [-7.89, 5.85, 20.15], [-11.8, 8.75, 20.22], [-10.67, 9.23, 20.28], [0.33, 2.43, 20.15], [-9.08, 8.76, 22.12], [-10.6, 5.86, 22.04], [-9.49, 6.38, 22.0], [-0.9, 5.36, 21.92], [0.03, 0.13, 23.89], [-11.66, 8.83, 23.77], [-10.59, 9.36, 24.16], [0.57, 2.45, 23.45], [-1.24, 2.93, 7.48], [0.21, 5.84, 7.34], [1.24, 6.5, 7.34], [-6.21, 5.19, 7.36], [-13.25, 5.84, 9.05], [-3.93, 2.92, 9.18], [-2.82, 3.42, 9.16], [-5.05, 2.42, 9.18], [-1.25, 2.92, 11.02], [0.19, 5.84, 10.96], [1.32, 6.32, 10.96], [-6.32, 5.36, 10.97], [0.0, 0.0, 12.83], [-3.94, 2.92, 12.83], [-2.81, 3.4, 12.83], [-5.07, 2.44, 12.83], [-1.25, 2.92, 14.66], [0.19, 5.84, 14.66], [1.32, 6.32, 14.66], [-6.32, 5.35, 14.66], [0.0, 0.0, 16.5], [-3.94, 2.92, 16.5], [-2.81, 3.4, 16.5], [-5.07, 2.44, 16.5], [-1.25, 2.92, 18.33], [0.19, 5.84, 18.33], [1.32, 6.32, 18.33], [-6.32, 5.35, 18.33], [-13.25, 5.84, 20.19], [-3.93, 2.9, 20.12], [-2.81, 3.38, 20.14], [-5.06, 2.41, 20.1], [-1.3, 2.94, 22.02], [0.23, 5.84, 22.0], [1.35, 6.33, 22.08], [-6.36, 5.33, 21.99], [-2.44, 5.92, 23.68], [-4.03, 3.0, 23.62], [-2.95, 3.6, 23.65], [-5.1, 2.41, 23.59], [-0.24, 1.51, 40.3], [0.88, 3.83, 40.53], [-10.04, 10.38, 40.63], [-11.08, 8.21, 39.16], [-2.17, 1.65, 38.92], [1.47, 5.04, 38.44], [-12.42, 5.5, 36.67], [0.16, 2.34, 37.09], [-10.66, 9.03, 36.95], [1.29, 4.64, 35.55], [-0.57, 0.95, 35.19], [-11.25, 7.85, 34.82], [-9.81, 10.77, 33.7], [0.87, 3.87, 33.34], [-0.15, 1.72, 32.98], [-10.99, 8.36, 31.54], [1.6, 5.25, 31.54], [-12.13, 6.06, 31.54], [-0.14, 1.7, 30.07], [0.93, 3.88, 29.69], [-9.86, 10.63, 29.42], [-11.15, 8.02, 28.3], [-0.71, 1.13, 27.87], [1.34, 4.69, 27.36], [-12.35, 5.72, 26.68], [0.07, 2.48, 26.09], [-10.51, 9.17, 26.04], [-3.56, 2.97, 40.3], [-2.44, 5.29, 40.53], [-0.1, 6.0, 40.63], [-1.14, 3.83, 39.16], [-5.48, 3.11, 38.92], [-1.84, 6.5, 38.44], [-2.48, 1.12, 36.67], [-3.16, 3.8, 37.09], [-0.72, 4.65, 36.95], [-2.03, 6.1, 35.55], [-3.89, 2.41, 35.19], [-1.31, 3.48, 34.82], [0.13, 6.4, 33.7], [-2.45, 5.32, 33.34], [-3.47, 3.18, 32.98], [-1.05, 3.98, 31.54], [-1.71, 6.71, 31.54], [-2.18, 1.68, 31.54], [-3.48, 3.12, 30.06], [-2.44, 5.31, 29.77], [0.16, 6.3, 29.37], [-1.2, 3.66, 28.36], [-4.0, 2.57, 27.78], [-2.05, 6.18, 27.53], [-2.57, 1.19, 26.4], [-3.05, 3.96, 26.02], [-0.7, 4.75, 26.2], [-6.87, 4.43, 40.3], [-5.75, 6.75, 40.53], [-3.41, 7.46, 40.63], [-4.45, 5.29, 39.16], [-8.8, 4.57, 38.92], [-5.16, 7.96, 38.44], [-5.8, 2.58, 36.67], [-6.47, 5.26, 37.09], [-4.03, 6.11, 36.95], [-5.34, 7.56, 35.55], [-7.2, 3.86, 35.19], [-4.62, 4.93, 34.82], [-3.18, 7.86, 33.7], [-5.76, 6.78, 33.34], [-6.78, 4.64, 32.98], [-4.37, 5.44, 31.54], [-5.03, 8.17, 31.54], [-5.5, 3.14, 31.54], [-6.78, 4.63, 30.07], [-5.77, 6.81, 29.73], [-3.25, 7.82, 29.4], [-4.52, 5.05, 28.36], [-7.05, 3.82, 27.87], [-5.4, 7.61, 27.45], [-5.86, 2.58, 26.19], [-6.37, 5.37, 26.18], [-4.08, 6.15, 26.23], [-10.19, 5.89, 40.3], [-9.06, 8.21, 40.53], [-6.73, 8.92, 40.63], [-7.77, 6.75, 39.16], [-12.11, 6.03, 38.92], [-8.47, 9.42, 38.44], [-9.11, 4.04, 36.67], [-9.79, 6.72, 37.09], [-7.35, 7.57, 36.95], [-8.66, 9.02, 35.55], [-10.52, 5.32, 35.19], [-7.93, 6.39, 34.82], [-6.49, 9.31, 33.7], [-9.07, 8.24, 33.34], [-10.1, 6.1, 32.98], [-7.68, 6.9, 31.54], [-8.34, 9.63, 31.54], [-8.81, 4.6, 31.54], [-10.11, 6.12, 30.09], [-9.03, 8.27, 29.7], [-6.54, 9.28, 29.41], [-7.89, 6.53, 28.34], [-10.37, 5.38, 27.92], [-8.56, 9.09, 27.37], [-8.96, 4.2, 26.48], [-9.75, 6.85, 26.14], [-7.38, 7.61, 26.01]], "largest_force_eV_per_A": 0.072}, "run_times": ["structure search with the learned potential PET-MAD and D3 (228 atoms): 861 s on 16 vCPUs (AMD EPYC).", "r²SCAN+rVV10 potentials and edges of a bulk crystal in our DFT code (4 atoms): 5 s on 16 vCPUs (AMD EPYC).", "HSE06 band edges of a bulk crystal in our DFT code (4 atoms): 8 s on 16 vCPUs (Intel Xeon).", "r²SCAN+rVV10 relaxation of a slab in our DFT code, 7 runs (108 to 228 atoms): 146 to 4,372 s each on 16 vCPUs (Intel Xeon).", "r²SCAN+rVV10 single point of a slab in our DFT code, 7 runs (108 to 228 atoms): 188 to 1,037 s each on 16 vCPUs (Intel Xeon)."]}